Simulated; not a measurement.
{"property": "local vibrational modes of a defect", "host": "orthorhombic Si₂N₂O", "formula": "Si2N2O", "defect": "N on a site of O paired with O on a site of N", "symbol": "N_O–O_N", "charge": "0", "space_group_of_the_host": "Cmc2_1", "series": ["Local modes of N on a site of O paired with another defect, in orthorhombic Si₂N₂O", "Local modes of N_O–O_N in orthorhombic Si₂N₂O, by charge", "Local modes of N_O–O_N(0) across hosts"], "method": "Every value is calculated by DFT, and not measured, in the plane-wave PAW program VASP 6.6.1, and is in the meta-GGA r²SCAN unless it's under another method's name. The cell has 80 sites, on the lattice of r²SCAN in our DFT code, with one mean-value k-point, a cutoff of 500 eV and the PAW files N_GW_new, O_GW_new and Si. Each run began with a rough one in PBEsol. The form and spin that it starts from were the lowest at this charge in HSE06, in a search of many sites, shapes and spins in our DFT code, on an earlier build, in which this charge is stable for some Fermi levels. That leaves out states whose carrier spreads into the host's bands. Such a search misses a lower form in about 4% of cases. r²SCAN relaxed that start, and moved each light atom (N#1 and O#2) by ±0.02 Å along three axes. The other force constants began as the perfect supercell's in r²SCAN, with guessed springs for new bonds. Those that a local mode needs were then calculated, by further moves along it, until at least 95% of it lay along calculated moves. That analysis is by our own code. To compare methods, the screened hybrid HSE06 and the GGAs PBEsol and RPBE were each set to relax the defect in that cell, and to move it there along the highest of those modes, up to three (only the highest of a degenerate set), allowing for a small change in their shape. All keep that one lattice. Each method's own would change its values. There is no dispersion term, spin–orbit coupling, temperature or zero-point expansion of the lattice.", "lab_check": "For modes of heavier atoms, r²SCAN passed a check against 45 measured lines in semiconductors, with none in an oxide. It found no mode for one. Its harmonic values of the rest were 2.0% off on average and 9% at worst, and its changes between defects in one host were 8% off, with the right sign in 269 of the 270 that were over 3%. HSE06 was about 2% off, and PBEsol and RPBE 3 to 4% too low. Over both H and heavier atoms, 45 isotope shifts were 4.6% off. Most of the measured lines were read in abstracts, reviews and tables, and no mode in a gap of the host's bands was among them.", "known_error": "In 95 defects in oxides, nitrides and other crystals with wide gaps, a cell of about twice this size changed local modes by 0.5% on average and 2.6% at most, but for one that relaxed otherwise. A 2×2×2 k-mesh changed those of about 120 defects by 0.2% on average and 3% at most. Harder PAW files at 950 eV changed 115 defects' modes by 0.5% on average and 7% at most. Moving every atom changed three defects' by at most 0.2%. A mode near a band's edge can count as local in one cell and not in another, and one can be missed if it's weakly localised, above all in a gap, or if it lies mostly on a displaced neighbour. Under 1,000 cm⁻¹ HSE06's values, which come from its forces, are now and then rough. ", "definitions": "A local mode here lies outside the perfect crystal's phonon bands (over 1% above their top, or in a gap and 2.5% clear of them), and has at least 30% of its kinetic energy on the light atoms and their neighbours. The defect's other atoms may have modes of their own, which are given apart, and only where they were calculated and lie over 2% above the bands. The point group is that of the atoms within about 3 Å of the defect, to 0.05 Å. Modes that it makes degenerate are given as one, at their mean, since the cell's shape and its k-points can split them, and can lower the point group too. Wavenumbers are harmonic unless they're called anharmonic, and are for each element's commonest isotope. Whether a mode shows in infrared absorption or Raman scattering isn't calculated. A light atom's force constants and own wavenumbers are with every other atom held, along its three principal axes, and aren't lines of a spectrum. Its quartiles are those of the wavenumbers among which its kinetic energy along that axis is shared once all atoms move. Inside the host's bands these are rough, since they rest mostly on the perfect crystal's force constants, and are no sharp lines. A small v is a vacancy.", "structure_in_r²SCAN": {"shape": "One N lies on a 2-fold site of O, with 2 Si at 1.59 to 1.63 Å. One O lies on a 3-fold site of N, with 3 Si at 1.73 to 1.91 Å. Those two atoms are 2.78 Å apart.", "point_group": "C1", "atoms_Å": {"N#1": "0.000 0.000 0.000", "O#2": "-2.025 -1.873 0.361", "Si#3": "-1.513 -0.214 -0.442", "Si#4": "1.545 -0.332 -0.398", "Si#5": "-1.566 -1.996 2.027", "Si#6": "-2.919 -3.128 -0.438"}, "largest_force_left_eV/Å": 0.005}, "electrons_in_r²SCAN": {"net_spin_μB": 0, "least_gap_within_one_spin_at_the_k_point_eV": 5.32, "energies_of_other_net_spins_above_it_unrelaxed_eV": {"2 μB": 5.62}}, "top_of_the_host's_phonon_bands_in_r²SCAN": "1209 cm⁻¹, from the force constants of a perfect cell of 160 sites. Those lack the long-range field of the longest longitudinal optical waves, which may lie higher, or in a gap. Without that field a gap among the optical bands can also close, and a mode in it then isn't listed.", "local_modes": [{"r²SCAN_wavenumber_cm⁻¹": 1356, "degeneracy": 1, "lies": "12% above the host's phonon bands", "motion": "N#1 moves to and fro between Si#3 and Si#4, lengthening one distance as it shortens the other: an asymmetric stretch.", "shares_of_its_kinetic_energy": {"N#1": 0.76, "Si#3": 0.13, "Si#4": 0.06}, "moves_for_a_longest_of_1": {"N#1": "1.00 -0.02 0.05", "Si#3": "-0.28 -0.02 -0.09", "Si#4": "-0.19 0.04 0.05"}, "changes_of_bonds_with_those_moves": {"N#1–Si#3": 1.25, "N#1–Si#4": -1.14}, "isotopes_in_r²SCAN": [{"change": "¹⁵N in place of ¹⁴N at N#1", "wavenumber_cm⁻¹": 1322, "shift_cm⁻¹": -34.5}, {"change": "³⁰Si in place of ²⁸Si at Si#3", "wavenumber_cm⁻¹": 1350, "shift_cm⁻¹": -5.7}], "by_method_cm⁻¹": {"r²SCAN": 1356, "HSE06": 1375, "PBEsol": 1321, "RPBE": 1304}, "methods'_range_as_%_of_their_mean": 5.3}, {"r²SCAN_wavenumber_cm⁻¹": 803, "degeneracy": 1, "lies": "in the gap between the host's phonon bands, from 768 to 890 cm⁻¹, but so near them that the longest longitudinal optical waves, which the cell lacks, may reach it", "shares_of_its_kinetic_energy": {"Si#4": 0.2, "Si#3": 0.19, "O#2": 0.14, "N#1": 0.09, "Si#5": 0.03}, "moves_for_a_longest_of_1": {"N#1": "-0.17 0.38 0.75", "O#2": "0.57 0.25 0.79", "Si#3": "-0.84 -0.11 -0.30", "Si#4": "0.87 -0.21 -0.22", "Si#5": "-0.24 -0.03 -0.27", "Si#6": "-0.14 -0.05 -0.17"}, "changes_of_bonds_with_those_moves": {"N#1–Si#3": 0.99, "N#1–Si#4": 1.34, "O#2–Si#5": -1.21, "O#2–Si#6": 1.02, "O#2–Si#3": -0.23}, "isotopes_in_r²SCAN": [{"change": "¹⁵N in place of ¹⁴N at N#1", "wavenumber_cm⁻¹": 800, "shift_cm⁻¹": -2.3}, {"change": "¹⁸O in place of ¹⁶O at O#2", "wavenumber_cm⁻¹": 799, "shift_cm⁻¹": -4.0}], "by_method_cm⁻¹": {"r²SCAN": 803, "HSE06": 808, "PBEsol": 792, "RPBE": 792}, "methods'_range_as_%_of_their_mean": 2.0}], "light_atoms_in_r²SCAN": [{"atom": "N#1", "neighbours_Å": {"Si#3": 1.591, "Si#4": 1.629}, "angle_between_them_°": 144, "principal_axes": [{"axis": "-1.00 0.03 -0.04", "force_constant_eV/Å²": 76.2, "own_wavenumber_cm⁻¹": 1216, "quartiles_cm⁻¹": [1360, 1360, 1360]}, {"axis": "-0.02 0.53 0.85", "force_constant_eV/Å²": 10.2, "own_wavenumber_cm⁻¹": 444, "quartiles_cm⁻¹": [250, 330, 470]}, {"axis": "0.04 0.85 -0.53", "force_constant_eV/Å²": 4.77, "own_wavenumber_cm⁻¹": 304, "quartiles_cm⁻¹": [210, 250, 310]}]}, {"atom": "O#2", "neighbours_Å": {"Si#5": 1.733, "Si#6": 1.736, "Si#3": 1.913}, "principal_axes": [{"axis": "0.49 0.41 0.77", "force_constant_eV/Å²": 30.2, "own_wavenumber_cm⁻¹": 716, "quartiles_cm⁻¹": [670, 760, 760]}, {"axis": "0.22 0.80 -0.57", "force_constant_eV/Å²": 18.6, "own_wavenumber_cm⁻¹": 562, "quartiles_cm⁻¹": [480, 540, 640]}, {"axis": "0.84 -0.44 -0.30", "force_constant_eV/Å²": 8.14, "own_wavenumber_cm⁻¹": 372, "quartiles_cm⁻¹": [290, 370, 400]}]}], "bonds_by_method_Å": {"mean from N#1 to Si#3 and Si#4": {"r²SCAN": 1.61, "HSE06": 1.607, "PBEsol": 1.62, "RPBE": 1.624}, "mean from O#2 to Si#5 and Si#6": {"r²SCAN": 1.735, "HSE06": 1.732, "PBEsol": 1.74, "RPBE": 1.745}}, "host_crystal": {"primitive_cell_Å": ["0.0000 0.0000 4.8559", "4.4423 2.7505 0.0000", "-4.4423 2.7505 0.0000"], "supercell_matrices": {"80 sites": [[0, 2, 0], [1, -1, -2], [-2, 1, 0]]}}, "run_times": ["r²SCAN relaxation, force constants and local modes, in VASP, in the small cell (80 atoms): 2,992 s on 16 vCPUs (Intel Xeon).", "HSE06 relaxation and displacements, in VASP, in the small cell (80 atoms): 943 s on 32 vCPUs (Intel Xeon).", "PBEsol relaxation and displacements, in VASP, in the small cell (80 atoms): 243 s on 16 vCPUs (AMD EPYC).", "RPBE relaxation and displacements, in VASP, in the small cell (80 atoms): 400 s on 16 vCPUs (AMD EPYC).", "r²SCAN single point at another spin, in VASP, in the small cell (80 atoms): 109 s on 16 vCPUs (AMD EPYC)."]}